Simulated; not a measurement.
{"material": "P4/mmm FePt(001) on Pnma Ba₅P₄(010)", "family": "metals on semiconductors and insulators", "design": {"substrate": "Ba5P4", "film": "FePt", "fit": 1}, "method": "Our DFT code. r²SCAN+rVV10 with PAW at 480 eV and a dipole correction, on two stoichiometric slabs that meet at one interface, in vacuum. A metal's slab is about 12 Å thick, and another's about 18 to 22 Å, or less in the densest crystals. The learned potential PET-MAD, with D3, thins the strained film, relaxes each slab's far face, and searches the placings of a few stored endings. It moves a magnetic metal, and some other magnets, only as a whole, and those thin as a usual metal does. For up to three pairs of endings, DFT then relaxes up to 6 Å on each side of the interface, with the rest of the film rigid, and the same atoms of each slab alone. The values are those of the pair with the highest work of separation less the cost of its two cuts, which is the potential's less what the bare slabs gain in DFT. Band edges are the unstrained bulk crystals' in HSE06, plus spin–orbit shifts from r²SCAN in VASP where an element is as heavy as Cu (in a magnet, only with Se, Br, Te or I). They are lined up by the atoms' potentials in each slab's middle, and followed to the interface along any field there. Where a metal's carriers enter r²SCAN's own bands, they are read just behind the relaxed atoms. The crystals were relaxed once beforehand in VASP's r²SCAN+rVV10, and PET-MAD ranked their faces.", "check_against_measurements": {"summary": "The barriers were compared with published measurements on 249 pairs, whatever face was measured and with a pair's two barriers related by its measured gap, and were 0.45 eV off for electrons and 0.53 for holes (root mean square), with the largest misses on wide gaps. Their differences between two substrates under one metal beat predicting none, though for electrons only narrowly without the gaps of over 5 eV, but those between two metals on one substrate didn't: they were 0.44 eV off against 0.38, though 70% of those measured at 0.2 eV or more had the right sign. The works were compared with those of 62 pairs, mostly from liquid drops on ceramics or glass and then raised by 28% (the median by which the solid metals' calculated surface energies exceed their liquids' measured surface tensions), and were 0.76 J/m² too high on average, most of all on nitrides, SiC and diamond, and their differences were worse than predicting none (1.04 against 0.54 J/m²). The dipole is unchecked. Where two metals' barriers were calculated to differ by 0.65 eV or more, the measured difference was typically a third of that, so a ranking of metals is the calculation's, and may not hold in real contacts. The 25 electron barriers that were calculated at 0.6 eV or less, with 1.5 eV or more for holes, were 0.5 eV too low on average. About a fifth of the library was added after this comparison: most of its magnets, ordered alloys and semimetals, every crystal of over 24 atoms, and those with Pr, Nd or a noble gas. Eleven electron barriers with those metals, seven of them Cr's, were then 0.77 eV off, or 0.43 without Cr on BN, which was 2.2 eV too low. Three more were stopped unfinished.", "properties": {"electron barrier": {"bar": "missed, with an error in a change of substrate of 0.63 eV, against a bar of 0.40 and 1.31 for predicting no change", "least_change_taken_as_resolved": "0.65 eV"}, "hole barrier": {"bar": "missed, with an error in a change of substrate of 0.80 eV, against a bar of 0.40 and 1.71 for predicting no change", "least_change_taken_as_resolved": "0.8 eV"}}, "failed": {"a barrier's change between two metals on one substrate": "an error of 0.44 eV, against a bar of 0.40 and 0.38 for predicting no change", "work of separation": "an error in a change of 1.04 J/m², against a bar of 0.45 and 0.54 for predicting no change"}}, "known_limit": "Against measurements of liquid metals on crystals with a gap, this method's works of separation did worse than predicting no change. They are those of ideal, clean faces, and can be many times the measured ones, above all on diamond, SiC and nitrides.", "no_result": "The band edges of bulk Ba₅P₄ couldn't be calculated, so no DFT was run on the interface. The electrons did not reach self-consistency.", "run_times": ["structure search with the learned potential PET-MAD and D3 (126 atoms): 161 s on 16 vCPUs (AMD EPYC).", "r²SCAN+rVV10 potentials and edges of a bulk crystal in our DFT code (36 atoms): 35 s on 16 vCPUs (Intel Xeon).", "HSE06 band edges of a bulk crystal in our DFT code (36 atoms): 22 s on 60 vCPUs (AMD EPYC).", "a step, with no result: 1,760 s on 16 vCPUs (AMD EPYC)."]}